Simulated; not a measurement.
{"formula": "K2HfTeSe2", "space_group": "Cmcm", "property": "band gap", "method": {"name": "HSE06, without phonons or spin–orbit coupling, but for the values that name the coupling", "program": "dft", "known_error": "In our tests on 150 semiconductors to which it gave 1 to 4 eV, HSE06 missed the measured gap by 0.3 eV on average, and was up to about 1 eV too narrow in ionic ones."}, "notes": ["The change that spin–orbit coupling makes to the gap is from HSE06 made self-consistent with it.", "In our tests on 16 gaps under 4 eV, HSE06 with the coupling was 0.2 eV narrower than measured on average, and it can be 1 eV narrower in an ionic crystal.", "Coordinates of k are in the reciprocal axes of the conventional cell."], "structure": {"cell": {"a": 12.028, "b": 9.294, "c": 7.048}, "sites": [["K", "8g", 0.1653, 0.1837, 0.25], ["Hf", "4c", 0, 0.5779, 0.25], ["Te", "4c", 0, 0.8655, 0.25], ["Se", "8e", 0.35, 0, 0]], "relaxed_in": "r²SCAN+rVV10", "starting_structure": "a guess, made by putting other elements into another crystal's structure, and relaxing or resizing it with learned potentials"}, "values": {"band_gap_eV": 1.74, "gap_type": "direct", "valence_top_at": "zone-boundary point k = (1, 0, 0)", "conduction_bottom_at": "zone-boundary point k = (1, 0, 0)", "least_direct_gap_eV": 1.74, "band_gap_with_spin_orbit_eV": 1.69, "least_direct_gap_with_spin_orbit_eV": 1.69}, "ground_state": {"method": "r²SCAN+rVV10", "program": "dft", "energy_above_hull_meV_per_atom": 0, "band_gap_eV": 1.34, "band_gap_with_spin_orbit_eV": 1.3, "magnetic_order": "none"}, "notes_on_the_results": {"notes": ["The remaining notes are on the crystal's structure and ground state.", "The crystal's relaxation began in space group C2/c with 12 atoms in the primitive cell, and ended within 0.03 Å of the higher symmetry of space group Cmcm."]}, "run_times": {"this_property": ["HSE06 single point with band energies (12 atoms, 36 k-points, bands at 2 k-points): 27 s on 16 vCPUs (AMD EPYC).", "HSE06 single point (12 atoms, 12 k-points): 10 s on 16 vCPUs (AMD EPYC).", "HSE06+SOC single point (12 atoms, 12 k-points): 61 s on 16 vCPUs (AMD EPYC).", "Together these used 26 vCPU-minutes."]}}